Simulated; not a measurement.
{"property": "nucleation of a metal on a surface: a small cluster, flat against heaped", "metal": "Ti", "atoms": 2, "substrate": "bare TiN(100)", "series": ["Ti clusters on bare TiN(100), by the number of atoms", "Clusters of 2 atoms on bare TiN(100), by the metal", "Clusters of 2 Ti atoms, by the substrate"], "slab": "The slab was cut from the bulk crystal, with 4 atomic layers. The lowest 2 are held at the bulk's places. Its cell has 104 atoms. ", "method": "Plane-wave PAW DFT, with a dipole correction, a 3×3 k-mesh and 0.15 eV of Gaussian smearing, from which the energies are extrapolated to none. r²SCAN+rVV10 (cutoff 510 eV) chose the structures. RPBE (510 eV) and PBEsol (510 eV) relaxed those again wherever they give a value, with no wider search. All are on r²SCAN+rVV10's lattice. In the DFT code each final energy had a search for lower electronic states with collinear spins, which doesn't try every magnetic order. There is no spin–orbit, zero-point or thermal term, and no vibrations were calculated. The free atom is in each method's lowest state, which needn't be the real atom's.", "search": "The learned potentials PET-MAD-S v1.6.0 and PET-OMat-S v1.0.0 (with D3) and a third one relaxed 350 random, grown and altered starts, and any that split or came within 4.3 Å of its periodic image was dropped. r²SCAN+rVV10 at 450 eV on a 2×2 k-mesh shifted off Γ began to relax 6 of their low structures, and went on with 3, of which 1 had the full settings. A potential also chose some of the relaxations' steps, but every structure here ends on DFT's own forces (at most 0.06 eV/Å, or 0.08 in the other relaxed methods).", "definitions": "A cluster is heaped if an atom sits on top of others, or stands over 1.2 Å above one and clearly further from the slab, so an upright one counts. Any other is called flat, and can be tilted, puckered or even three-dimensional. Either may be a saddle. One under which a bond of the slab has parted counts apart, as reacted. Reactions, alloying and defects weren't searched for. But for their difference, the energies are of the lower of flat and heaped, and a positive binding is a gain.", "known_errors": "This method missed our own marks against measurements. In r²SCAN+rVV10, dimers' binding on metals had a median error of 47% (0.09 eV; always guessing the measured median gives 34%), too strong in 6 of 14, with the right sign in 10 of 11 changes over 0.1 eV. Lone atoms' binding, nearly all on metals, had a median error of 26% (0.53 eV; always guessing the measured median gives 15%), too strong in 21 of 26, with the right sign in 48 of 62 changes over 0.1 eV. Whether the flat cluster of six is the lower gave the observed wetting in 50 of 59 pairs, and wrongly said 'wets' in 9 and 'does not wet' in 0, while guessing that metals alone are wetted gets 50. No nitride, silica or passivated face was among these. A search of twice the effort from another seed, on 25 random pairs of this sort, ended over 0.1 eV lower for 8 of 129 structures and as much higher for 1 (by at most 1.2 eV, or 11% of that one's binding against free atoms). It found 6 forms that the first hadn't, and missed 3. With a denser mesh (and a metal one layer thicker) or a wider sheet, the binding per atom of 12 clusters of four against free atoms moved by at most 0.09 eV (2%). Heaped less flat moved by at most 0.11 eV (10% of its mean size), but for one case whose new search missed the lowest heap, by 2.0 eV.", "energies_eV": {"binding per atom, against lone adatoms": {"r²SCAN+rVV10": 0.66, "RPBE": 0.72, "PBEsol": 0.8}, "binding of the last atom, against a lone adatom": {"r²SCAN+rVV10": 1.33, "RPBE": 1.44, "PBEsol": 1.61}, "energy per atom over the bulk metal": {"r²SCAN+rVV10": 1.51, "RPBE": 1.63, "PBEsol": 1.58}, "binding per atom, against free atoms": {"r²SCAN+rVV10": 3.37, "RPBE": 3.18, "PBEsol": 4.25}}, "agreement_on_the_sign": {"binding per atom, against lone adatoms": "all 3 methods agree"}, "forms_not_found": {"heaped": "Of the heaped structures that r²SCAN+rVV10 followed, 2 became flat."}, "structures_in_r²SCAN+rVV10": {"surface_cell_ang": [[10.77, 0.0], [0.0, 10.77]], "flat": {"shape": "a line", "raised_atoms": 0, "distances_between_neighbours_ang": [2.43], "each_atom's_nearest_in_the_slab_ang": ["N 1.92", "N 1.92"], "heights_over_the_clean_slab's_highest_atom_but_H_ang": [1.9, 1.9], "largest_move_of_a_slab_atom_but_H_ang": 0.16, "bader_charge_e": 0.75, "atoms'_Hirshfeld_moments_muB": [1.0, 1.0], "moment_of_the_cell_muB": 2.2, "work_function_eV": 3.06, "binding_within_the_cluster_lifted_off_and_frozen_eV": 1.45, "binding_of_that_frozen_cluster_to_the_slab_eV": 5.28, "distance_to_its_periodic_image_ang": 8.9, "atoms_from_its_middle_ang": ["Ti -0.97 0.73 0.00", "Ti 0.97 -0.73 0.00"], "nearest_slab_atoms_ang": ["N -1.24 0.82 -1.90", "N 1.24 -0.82 -1.90", "Ti -0.91 -1.35 -1.98", "Ti 0.91 1.35 -1.98", "Ti -1.68 2.96 -2.00", "Ti 1.68 -2.96 -2.00", "Ti -3.39 0.41 -2.01", "Ti 3.39 -0.41 -2.01"]}}, "lone_adatom": {"binding_against_the_free_atom_eV": {"r²SCAN+rVV10": 2.71, "RPBE": 2.46, "PBEsol": 3.44}, "in_r²SCAN+rVV10": {"each_atom's_nearest_in_the_slab_ang": ["N 1.90"], "heights_over_the_clean_slab's_highest_atom_but_H_ang": [1.88], "largest_move_of_a_slab_atom_but_H_ang": 0.11, "bader_charge_e": 0.38, "atoms'_Hirshfeld_moments_muB": [1.3], "moment_of_the_cell_muB": 1.8, "work_function_eV": 2.78}}, "free_atom's_unpaired_electrons": {"r²SCAN+rVV10": 4.0, "RPBE": 3.7, "PBEsol": 4.0}, "bulk_metal_cohesive_energy_eV": {"r²SCAN+rVV10": 4.88, "RPBE": 4.81, "PBEsol": 5.82}, "clean_slab_in_r²SCAN+rVV10": {"work_function_eV": 2.77}, "run_times": ["relaxations with a learned potential, and not DFT, 4 runs (105 to 106 atoms): 1 to 14 s each on one shared H100.", "search for a cluster's structures on the learned potential PET-MAD-S v1.6.0, 2 runs (105 to 106 atoms): 226 to 305 s each on 8 vCPUs (AMD EPYC).", "search for a cluster's structures on the learned potential PET-OMat-S v1.0.0, 2 runs (105 to 106 atoms): 101 to 370 s each on 8 vCPUs (AMD EPYC).", "r²SCAN+rVV10 points of a first look at a cluster, in the DFT code, 3 runs (105 to 106 atoms): 113 to 269 s each on 16 vCPUs (AMD EPYC, Intel Xeon).", "r²SCAN+rVV10 points of a first look at a cluster (first steps chosen on PET-MAD-S v1.6.0, corrected to them), in the DFT code, 3 runs (105 to 106 atoms): 183 to 360 s each on 16 vCPUs (AMD EPYC, Intel Xeon).", "r²SCAN+rVV10 points of a first look at a cluster (first steps chosen on PET-OMat-S v1.0.0, corrected to them), in the DFT code, 6 runs (105 to 106 atoms): 136 to 672 s each on 16 vCPUs (AMD EPYC, Intel Xeon).", "r²SCAN+rVV10 points that relax a cluster (first steps chosen on PET-OMat-S v1.0.0, corrected to them), in the DFT code, 3 runs (105 to 106 atoms): 163 to 1,978 s each on 16 vCPUs (AMD EPYC, Intel Xeon).", "r²SCAN+rVV10 points that relax a cluster, with the search for lower states (first steps chosen on PET-OMat-S v1.0.0, corrected to them), in the DFT code (106 atoms): 623 s on 32 vCPUs (AMD EPYC).", "RPBE points that relax a cluster, with the search for lower states (first steps chosen on PET-OMat-S v1.0.0, corrected to them), in the DFT code (106 atoms): 359 s on 32 vCPUs (AMD EPYC).", "PBEsol points that relax a cluster, with the search for lower states (first steps chosen on PET-OMat-S v1.0.0, corrected to them), in the DFT code (106 atoms): 539 s on 32 vCPUs (AMD EPYC).", "r²SCAN+rVV10 single points of a cluster lifted off its slab, with the search for lower states, in the DFT code (2 atoms): 124 s on 8 vCPUs (Intel Xeon).", "r²SCAN+rVV10 relaxation of a clean slab (104 atoms): 848 s on 16 vCPUs (AMD EPYC).", "test of whether clusters break a slab's bonds, on the learned potential PET-MAD-S v1.6.0 (108 atoms): 227 s on 4 vCPUs (AMD EPYC).", "test of whether clusters break a slab's bonds, on the learned potential PET-OMat-S v1.0.0 (108 atoms): 99 s on 4 vCPUs (AMD EPYC).", "drawing of a cluster's random starts, 14 runs (105 to 110 atoms): 1 to 5 s each on 4 vCPUs (AMD EPYC, Intel Xeon).", "r²SCAN+rVV10 points that relax a cluster, with the search for lower states (first steps chosen on PET-MAD-S v1.6.0, corrected to them), in the DFT code (105 atoms): 463 s on 32 vCPUs (AMD EPYC).", "RPBE relaxation of a clean slab, 2 runs (104 atoms): 47 to 375 s each on 16 vCPUs (AMD EPYC).", "RPBE points that relax a cluster, with the search for lower states (first steps chosen on PET-MAD-S v1.6.0, corrected to them), in the DFT code (105 atoms): 232 s on 32 vCPUs (AMD EPYC).", "PBEsol relaxation of a clean slab, 2 runs (104 atoms): 39 to 333 s each on 16 vCPUs (AMD EPYC).", "PBEsol points that relax a cluster, with the search for lower states (first steps chosen on PET-MAD-S v1.6.0, corrected to them), in the DFT code (105 atoms): 293 s on 32 vCPUs (AMD EPYC).", "r²SCAN+rVV10 single point of a clean slab, with the search for lower states, in the DFT code (104 atoms): 805 s on 16 vCPUs (AMD EPYC).", "r²SCAN+rVV10 states of a free atom in the DFT code (1 atoms): 75 s on 8 vCPUs (AMD EPYC).", "r²SCAN+rVV10 relaxation of a bulk metal in the DFT code (2 atoms): 17 s on 8 vCPUs (AMD EPYC).", "RPBE single point of a clean slab, with the search for lower states, in the DFT code (104 atoms): 346 s on 16 vCPUs (AMD EPYC).", "RPBE states of a free atom in the DFT code (1 atoms): 61 s on 8 vCPUs (AMD EPYC).", "RPBE relaxation of a bulk metal in the DFT code (2 atoms): 9 s on 8 vCPUs (AMD EPYC).", "PBEsol single point of a clean slab, with the search for lower states, in the DFT code (104 atoms): 349 s on 16 vCPUs (AMD EPYC).", "PBEsol states of a free atom in the DFT code (1 atoms): 69 s on 8 vCPUs (AMD EPYC).", "PBEsol relaxation of a bulk metal in the DFT code (2 atoms): 9 s on 8 vCPUs (AMD EPYC)."]}